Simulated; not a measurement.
{"material": "P-4m2 AlGaAs₂(100) [zincblende (110)] on R3m BaTiO₃(11-20)", "family": "junctions of semiconductors and insulators", "design": {"substrate": "BaTiO3 R3m", "film": "AlGaAs2", "fit": 1}, "method": "One abrupt interface between two stoichiometric slabs in vacuum, at 0 K, with the film strained to the substrate. Indices are on the axes of each space group's standard setting. Each crystal was relaxed beforehand in r²SCAN+rVV10 in VASP. The learned potential PET-MAD ranked its faces and endings, and with D3 chose the arrangement, and but for magnetic metals and some other magnets set the film's thinning and inner displacements and each slab's far face, which DFT holds as they are. r²SCAN+rVV10 in our DFT code (PAW, 480 eV, dipole correction) relaxed up to 6 Å on each side of the interface, and the same atoms of each slab alone, for up to three pairs of endings. The values are those of the pair with the highest work of separation less the cost of its two cuts, which is the potential's less what the bare slabs gain in DFT. Band edges are those of the unstrained bulk crystals in HSE06, plus any spin–orbit shift from r²SCAN in VASP, lined up by the atoms' potentials in each slab's middle, and followed to the interface along any field there.", "check_against_measurements": {"summary": "The valence offsets were compared with published measurements on 103 pairs, whatever face was measured, and the conduction offsets on 40, many of them derived from measured gaps. They were 0.91 and 0.93 eV off (root mean square). Half of the valence offsets were within 0.38 eV, but 19 missed by over 1 eV, and the worst by 3.9 eV. Sorted afterwards, those with a face that is said to be made neutral by a partly filled plane, or with a warning of a field, did no better than predicting no change, and those with a gap of over 6 eV were about 1.2 eV off. The work and the dipole are unchecked. About a fifth of the library was added after this comparison: most of its magnets, ordered alloys and semimetals, every crystal of over 24 atoms, and those with Pr, Nd or a noble gas.", "properties": {"valence offset": {"bar": "missed, with a mean error in a change of 0.92 eV, against a bar of 0.35 and 1.76 for predicting no change", "least_change_taken_as_resolved": "0.95 eV"}, "conduction offset": {"bar": "missed, with a mean error in a change of 0.70 eV, against a bar of 0.35 and 1.42 for predicting no change", "least_change_taken_as_resolved": "0.95 eV"}}}, "warnings": ["Under this face, AlGaAs₂'s ordered cell has planes with unlike shares of Ga and Al, where a random alloy's are alike. So its bare levels and the values belong to this ordering and ending, and needn't be the alloy's.", "AlGaAs₂ is a small ordered cell, which stands for a crystal whose mixed atoms are usually disordered. Its gap and band edges may differ from a random one's by a few tenths of an eV.", "Nothing tests how far the two crystals would react in time, or whether this interface could be grown. Other faces, endings or oxygen contents can give very different values."], "caution": "Some of these results are doubtful; see the notes after them.", "substrate": {"formula": "BaTiO3", "space_group": "R3m", "lattice_lengths_A": [5.654, 5.654, 6.944], "face": "(11-20)", "cells_in_the_ending": 1, "outer_planes_before_relaxing": "O, BaTiO at 1.4 Å, O₂ at 2.8 Å (the cut goes through a plane of O₂, and leaves it partly filled, with O)", "on_the_relaxed_bare_face": "each element's outermost atom lies at a depth of 0.0 Å for O, 1.0 Å for Ba and 1.2 Å for Ti", "hse06_gap_eV": 3.67, "r2scan_rvv10_gap_without_spin_orbit_coupling_eV": 2.6, "spin_orbit_coupling_included": true, "bare_ionisation_energy_eV": 7.02, "bare_electron_affinity_eV": 3.35}, "film": {"formula": "AlGaAs2", "space_group": "P-4m2", "lattice_lengths_A": [3.996, 3.996, 5.672], "face": "(100)", "cells_in_the_ending": 1, "outer_planes_before_relaxing": "AlAs, GaAs at 2.0 Å", "on_the_relaxed_bare_face": "each element's outermost atom lies at a depth of 0.0 Å for As, 0.7 Å for Al and 2.2 Å for Ga", "note": "The lattice lengths are the unstrained crystal's, and the bare levels the strained film's.", "hse06_gap_eV": 1.75, "r2scan_rvv10_gap_without_spin_orbit_coupling_eV": 1.46, "spin_orbit_coupling_included": true, "bare_ionisation_energy_eV": 5.41, "bare_electron_affinity_eV": 3.66}, "fit": "1 cell of AlGaAs₂(100) on 1 of BaTiO₃(11-20), with [010] along [1-10-1], in 22.7 Å² and 59 atoms; the film is strained by +0.2% and −0.2% in the plane and +0.1% along its normal", "values": {"valence_offset_eV": 3.49, "conduction_offset_eV": 1.57, "work_of_separation_J_per_m2": 1.66, "shortest_distance_across_A": 1.81, "interface_dipole_eV": 1.88, "alignment": "staggered (type II), with the lower conduction edge in BaTiO₃ and the higher valence edge in AlGaAs₂"}, "standard_errors": {"valence_offset_eV": 0.2, "conduction_offset_eV": 0.2, "interface_dipole_eV": 0.2}, "definitions": {"valence_offset_eV": "The film's valence edge less the substrate's.", "conduction_offset_eV": "The film's conduction edge less the substrate's.", "work_of_separation_J_per_m2": "The energy to part the interface into two relaxed slabs, with the film still strained.", "shortest_distance_across_A": "The shortest distance between an atom of the substrate and one of the film.", "interface_dipole_eV": "How far joining raises the film's levels against the substrate's, from where a common vacuum level puts them.", "standard_errors": "Rough allowances for tied endings, a field in a slab, charge in r²SCAN's bands or a semimetal's gap on the k-mesh. They aren't statistical, and leave out the method's own error."}, "search": ["the learned potential PET-MAD, with D3's dispersion, relaxed 32 placings of 2 pairs of endings, and has a work of separation of 1.75 J/m² for this one", "BaTiO₃ ends, before relaxing and in one cell of its face, in O, BaTiO at 1.4 Å, O₂ at 2.8 Å (the cut goes through a plane of O₂, and leaves it partly filled, with O)", "AlGaAs₂ ends, before relaxing and in one cell of its face, in AlAs, GaAs at 2.0 Å", "AlGaAs₂'s indices are on its ordered cell's axes, and its (100) is the (110) face of its parent zincblende"], "other_endings": ["in the same DFT with AlGaAs₂ ending in GaAs, AlAs at 2.0 Å, which ranks 0.53 J/m² behind: valence offset +3.44 eV, conduction offset +1.52 eV, dipole +1.95 eV and work of separation 1.13 J/m², with a bare ionisation energy of 5.53 eV for AlGaAs₂ and Ga–O nearest across (its joined cell's furthest atom, of Ba, moved 0.26 Å; less sure, for charge in r²SCAN's own bands)"], "bonding": "shortest distance across 1.81 Å (Al–O, the film's atom first); contacts within 1.17 times their covalent radii and 0.7 Å of both atoms' shortest: Al–O 4.4 per nm² at 1.81 Å, As–Ba 4.4 per nm² at 3.24 Å", "structure": {"cell_A": [[4.002, 0.0, 0.0], [0.015, 5.664, 0.0], [0.0, 0.0, 57.6]], "symbols": "O Ba Ti O O O Ba Ti O O O Ba Ti O O O Ba Ti O O O Ba Ti O O O Ba Ti O O O Ba Ti O O Ga As Al As Ga As Al As Ga As Al As Ga As Al As Ga As Al As Ga As Al As", "substrate_atoms": 35, "positions_from_the_learned_potential_A": [[1.98, 4.23, 7.16], [4.0, 5.64, 8.19], [2.0, 3.03, 8.41], [3.96, 2.67, 8.33], [1.97, 4.16, 9.83], [1.96, 1.24, 9.67], [4.01, 2.82, 11.19], [2.06, 0.08, 11.13], [3.94, 5.61, 11.14], [1.96, 1.34, 12.55], [1.97, 4.17, 12.59], [4.01, 5.66, 13.98], [2.05, 2.89, 13.98], [3.94, 2.77, 13.98], [1.97, 4.17, 15.38], [1.96, 1.34, 15.42], [4.01, 2.83, 16.81], [2.04, 0.05, 16.81], [3.95, 5.6, 16.81], [1.96, 1.34, 18.21], [1.97, 4.17, 18.24], [4.01, 5.66, 19.64], [2.05, 2.89, 19.64], [3.94, 2.77, 19.64], [1.97, 4.17, 21.06], [1.97, 1.33, 21.15], [0.01, 2.79, 22.41], [2.06, 0.02, 22.48], [3.93, 5.58, 22.51], [1.93, 1.19, 24.02], [1.96, 4.12, 23.87], [4.01, 5.5, 25.51], [2.08, 2.83, 25.12], [3.91, 2.67, 25.14], [1.92, 3.9, 26.65], [3.88, 5.6, 49.74], [1.88, 4.44, 50.44], [1.87, 3.2, 48.31], [3.87, 1.79, 48.19], [3.87, 0.34, 46.19], [1.88, 4.57, 46.23], [1.88, 3.19, 44.21], [3.87, 1.78, 44.21], [3.87, 0.36, 42.21], [1.88, 4.59, 42.21], [1.88, 3.19, 40.21], [3.87, 1.78, 40.21], [3.87, 0.36, 38.21], [1.88, 4.59, 38.21], [1.88, 3.19, 36.21], [3.87, 1.78, 36.21], [3.87, 0.36, 34.21], [1.88, 4.59, 34.21], [1.87, 3.18, 32.19], [3.87, 1.77, 32.24], [3.87, 0.37, 30.2], [1.89, 4.61, 30.21], [1.88, 3.09, 28.26], [3.88, 1.68, 28.2]], "relaxed_positions_A": [[1.98, 4.23, 7.16], [4.0, 5.64, 8.19], [2.0, 3.03, 8.41], [3.96, 2.67, 8.33], [1.97, 4.16, 9.83], [1.96, 1.24, 9.67], [4.01, 2.82, 11.19], [2.06, 0.08, 11.13], [3.94, 5.61, 11.14], [1.96, 1.34, 12.55], [1.97, 4.17, 12.59], [4.01, 5.66, 13.98], [2.05, 2.89, 13.98], [3.94, 2.77, 13.98], [1.97, 4.17, 15.38], [1.96, 1.34, 15.42], [4.01, 2.83, 16.81], [2.04, 0.05, 16.81], [3.95, 5.6, 16.81], [1.96, 1.34, 18.21], [1.97, 4.17, 18.24], [4.01, 5.66, 19.64], [2.05, 2.89, 19.64], [3.94, 2.77, 19.64], [1.97, 4.17, 21.04], [1.96, 1.34, 21.12], [0.01, 2.79, 22.42], [2.06, 0.02, 22.48], [3.93, 5.59, 22.49], [1.93, 1.2, 24.0], [1.96, 4.13, 23.85], [4.01, 5.51, 25.52], [2.08, 2.85, 25.12], [3.92, 2.69, 25.11], [1.92, 3.93, 26.63], [3.88, 5.6, 49.74], [1.87, 4.43, 50.44], [1.86, 3.19, 48.31], [3.86, 1.78, 48.18], [3.86, 0.33, 46.19], [1.87, 4.56, 46.23], [1.87, 3.18, 44.21], [3.87, 1.77, 44.21], [3.86, 0.35, 42.21], [1.87, 4.59, 42.21], [1.87, 3.18, 40.21], [3.87, 1.77, 40.21], [3.86, 0.35, 38.21], [1.87, 4.59, 38.21], [1.87, 3.18, 36.21], [3.87, 1.77, 36.21], [3.86, 0.35, 34.21], [1.87, 4.59, 34.21], [1.87, 3.18, 32.19], [3.87, 1.76, 32.22], [3.86, 0.37, 30.2], [1.87, 4.61, 30.19], [1.87, 3.11, 28.25], [3.86, 1.69, 28.18]], "largest_force_eV_per_A": 0.033}, "notes_on_the_results": {"warnings": ["The slab of BaTiO₃ carries a field, by which its levels are put 0.14 eV lower at the interface than in its middle. The values are less sure for that.", "BaTiO₃'s bare levels, and so the dipole, are those of its partly filled plane, and may be far from a real surface's. So may the line-up, where the crystals hardly bond.", "In r²SCAN's narrower gaps the two crystals' bands overlap, so charge that passes between them may make the offsets too small."]}, "run_times": ["structure search with the learned potential PET-MAD and D3 (59 atoms): 115 s on 16 vCPUs (Intel Xeon).", "r²SCAN+rVV10 potentials and edges of a bulk crystal in our DFT code, 2 runs (4 to 5 atoms): 7 to 8 s each on 16 vCPUs (Intel Xeon).", "HSE06 band edges of a bulk crystal in our DFT code, 2 runs (4 to 5 atoms): 6 to 9 s each on 16 vCPUs (AMD EPYC).", "r²SCAN+rVV10 relaxation of a slab in our DFT code, 5 runs (24 to 59 atoms): 47 to 129 s each on 16 vCPUs (AMD EPYC, Intel Xeon).", "r²SCAN+rVV10 single point of a slab in our DFT code, 5 runs (24 to 59 atoms): 15 to 58 s each on 16 vCPUs (AMD EPYC, Intel Xeon)."]}